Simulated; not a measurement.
{"material": "F-43m CdSe(100) on I4/m Ga₂Te₅(121)", "family": "junctions of semiconductors and insulators", "design": {"substrate": "Ga2Te5", "film": "CdSe F-43m", "fit": 1}, "method": "One abrupt interface between two stoichiometric slabs in vacuum, at 0 K, with the film strained to the substrate. Indices are on the axes of each space group's standard setting. Each crystal was relaxed beforehand in r²SCAN+rVV10 in VASP. The learned potential PET-MAD ranked its faces and endings, and with D3 chose the arrangement, and but for magnetic metals and some other magnets set the film's thinning and inner displacements and each slab's far face, which DFT holds as they are. r²SCAN+rVV10 in our DFT code (PAW, 480 eV, dipole correction) relaxed up to 6 Å on each side of the interface, and the same atoms of each slab alone, for up to three pairs of endings. The values are those of the pair with the highest work of separation less the cost of its two cuts, which is the potential's less what the bare slabs gain in DFT. Band edges are those of the unstrained bulk crystals in HSE06, plus any spin–orbit shift from r²SCAN in VASP, lined up by the atoms' potentials in each slab's middle, and followed to the interface along any field there.", "check_against_measurements": {"summary": "The valence offsets were compared with published measurements on 103 pairs, whatever face was measured, and the conduction offsets on 40, many of them derived from measured gaps. They were 0.91 and 0.93 eV off (root mean square). Half of the valence offsets were within 0.38 eV, but 19 missed by over 1 eV, and the worst by 3.9 eV. Sorted afterwards, those with a face that is said to be made neutral by a partly filled plane, or with a warning of a field, did no better than predicting no change, and those with a gap of over 6 eV were about 1.2 eV off. The work and the dipole are unchecked. About a fifth of the library was added after this comparison: most of its magnets, ordered alloys and semimetals, every crystal of over 24 atoms, and those with Pr, Nd or a noble gas.", "properties": {"valence offset": {"bar": "missed, with a mean error in a change of 0.92 eV, against a bar of 0.35 and 1.76 for predicting no change", "least_change_taken_as_resolved": "0.95 eV"}, "conduction offset": {"bar": "missed, with a mean error in a change of 0.70 eV, against a bar of 0.35 and 1.42 for predicting no change", "least_change_taken_as_resolved": "0.95 eV"}}}, "known_limit": "Our DFT code often warns that a k-mesh, which is shifted off Γ, lacks the crystal's symmetry. For 107 bulk crystals with that warning, the HSE06 gaps were within 0.1 eV of VASP's. Its effect on the slabs is untested.", "warnings": ["Nothing tests how far the two crystals would react in time, or whether this interface could be grown. Other faces, endings or oxygen contents can give very different values."], "caution": "Some of these results are doubtful; see the notes after them.", "substrate": {"formula": "Ga2Te5", "space_group": "I4/m", "lattice_lengths_A": [8.016, 8.016, 6.861], "face": "(121)", "cells_in_the_ending": 1, "outer_planes_before_relaxing": "Ga, Te at 0.3 Å, Te₃ at 0.8 Å, Te at 1.3 Å", "on_the_relaxed_bare_face": "each element's outermost atom lies at a depth of 0.0 Å for Te and 0.7 Å for Ga", "hse06_gap_eV": 1.5, "r2scan_rvv10_gap_without_spin_orbit_coupling_eV": 1.18, "spin_orbit_coupling_included": true, "bare_ionisation_energy_eV": 5.74, "bare_electron_affinity_eV": 4.24}, "film": {"formula": "CdSe", "space_group": "F-43m", "lattice_lengths_A": [6.111, 6.111, 6.111], "face": "(100)", "cells_in_the_ending": 2, "outer_planes_before_relaxing": "Cd, Se₂ at 1.5 Å", "on_the_relaxed_bare_face": "each element's outermost atom lies at a depth of 0.0 Å for Cd and 0.2 Å for Se", "note": "The lattice lengths are the unstrained crystal's, and the bare levels the strained film's.", "hse06_gap_eV": 1.39, "r2scan_rvv10_gap_without_spin_orbit_coupling_eV": 1.01, "spin_orbit_coupling_included": true, "bare_ionisation_energy_eV": 5.69, "bare_electron_affinity_eV": 4.3}, "fit": "8 cells of CdSe(100) on 2 of Ga₂Te₅(121), with [001] along [11-3], in 138.8 Å² and 226 atoms; the film is strained by −3.0% and −4.2% in the plane and +5.1% along its normal", "values": {"valence_offset_eV": -0.06, "conduction_offset_eV": -0.17, "work_of_separation_J_per_m2": 0.4, "shortest_distance_across_A": 2.49, "interface_dipole_eV": -0.11, "alignment": "between types I and II, as the two valence edges are nearly level"}, "standard_errors": {}, "definitions": {"valence_offset_eV": "The film's valence edge less the substrate's.", "conduction_offset_eV": "The film's conduction edge less the substrate's.", "work_of_separation_J_per_m2": "The energy to part the interface into two relaxed slabs, with the film still strained.", "shortest_distance_across_A": "The shortest distance between an atom of the substrate and one of the film.", "interface_dipole_eV": "How far joining raises the film's levels against the substrate's, from where a common vacuum level puts them."}, "search": ["the learned potential PET-MAD, with D3's dispersion, relaxed 32 placings of 2 pairs of endings, and has a work of separation of 0.41 J/m² for this one", "Ga₂Te₅ ends, before relaxing and in one cell of its face, in Ga, Te at 0.3 Å, Te₃ at 0.8 Å, Te at 1.3 Å", "CdSe(100) is made neutral by a partly filled outer plane, and ends, before relaxing and in 2 cells of its face, in Cd, Se₂ at 1.5 Å"], "other_endings": ["in the same DFT with CdSe ending in Se, Cd₂ at 1.5 Å, which ranks 0.25 J/m² behind: valence offset −0.69 eV, conduction offset −0.79 eV, dipole +0.66 eV and work of separation 0.45 J/m², with a bare ionisation energy of 7.09 eV for CdSe and Se–Ga nearest across (its joined cell's furthest atom, of Se, moved 3.14 Å; less sure, for a field in a slab and a rearranged joined cell)"], "bonding": "shortest distance across 2.49 Å (Se–Ga, the film's atom first); contacts within 1.17 times their covalent radii and 0.7 Å of both atoms' shortest: Se–Ga 1.4 per nm² at 2.49–2.58 Å, Cd–Te 4.3 per nm² at 2.83–3.11 Å", "structure": {"cell_A": [[-5.329, 10.472, 0.0], [-7.922, -10.472, 0.0], [0.0, 0.0, 60.48]], "symbols": "Ga Te Te Te Te Te Ga Ga Te Te Te Te Te Ga Ga Te Te Te Te Te Ga Ga Te Te Te Te Te Ga Ga Te Te Te Te Te Ga Ga Te Te Te Te Te Ga Ga Te Te Te Te Te Ga Ga Te Te Te Te Te Ga Ga Te Te Te Te Te Ga Ga Te Te Te Te Te Ga Ga Te Te Te Te Te Ga Ga Te Te Te Te Te Ga Ga Te Te Te Te Te Ga Ga Te Te Te Te Te Ga Cd Se Se Cd Cd Se Se Cd Cd Se Se Cd Cd Se Se Cd Cd Se Se Cd Cd Se Se Cd Cd Se Se Cd Cd Se Se Cd Cd Se Se Cd Cd Se Se Cd Cd Se Se Cd Cd Se Se Cd Cd Se Se Cd Cd Se Se Cd Cd Se Se Cd Cd Se Se Cd Cd Se Se Cd Cd Se Se Cd Cd Se Se Cd Cd Se Se Cd Cd Se Se Cd Cd Se Se Cd Cd Se Se Cd Cd Se Se Cd Cd Se Se Cd Cd Se Se Cd Cd Se Se Cd Cd Se Se Cd Cd Se Se Cd Cd Se Se Cd Cd Se Se Cd Cd Se Se Cd", "substrate_atoms": 98, "positions_from_the_learned_potential_A": [[-8.05, -5.01, 8.16], [-10.44, -4.46, 7.45], [-3.81, 0.03, 7.88], [-0.94, 1.81, 8.2], [-5.25, 3.42, 8.01], [-5.69, 7.82, 8.54], [-9.64, -2.3, 8.69], [-4.53, 0.23, 10.35], [-0.58, 0.56, 10.67], [-8.65, -5.49, 11.11], [-4.85, 6.8, 11.27], [-10.28, -2.06, 11.31], [-3.79, 2.4, 11.69], [-7.68, -7.74, 12.01], [-9.46, -5.27, 13.6], [-4.15, 5.51, 13.9], [-12.2, -0.51, 14.27], [-3.07, 1.2, 14.4], [-8.5, -7.56, 14.53], [-8.62, -3.11, 14.89], [-11.23, -2.8, 15.19], [-13.01, -0.33, 16.78], [-9.0, -0.02, 17.08], [-2.5, 4.42, 17.45], [-7.92, -4.34, 17.57], [-4.13, 7.85, 17.7], [-5.55, 1.82, 18.07], [-1.54, 2.13, 18.37], [-3.31, 4.6, 19.96], [-5.92, 4.91, 20.26], [-7.35, -1.11, 20.62], [-4.85, 0.6, 20.75], [-2.35, 2.32, 20.88], [-10.4, -3.71, 21.24], [-5.09, 7.07, 21.55], [-8.23, -0.91, 23.07], [-10.82, -0.66, 23.47], [-4.27, 3.88, 23.8], [-9.76, -4.78, 23.84], [-7.23, -3.13, 24.03], [-0.63, 1.05, 24.56], [-3.22, 1.67, 24.77], [-4.9, 4.19, 26.39], [-8.79, -5.51, 26.95], [-8.77, -1.31, 27.8], [-6.59, 0.06, 26.61], [-3.79, 2.01, 27.3], [-4.26, 6.6, 27.3], [-7.47, -3.53, 28.18], [-6.76, 5.46, 8.16], [-3.81, -4.46, 7.45], [-10.44, 0.03, 7.88], [-7.57, 1.81, 8.2], [-6.55, -7.05, 8.01], [-6.99, -2.65, 8.54], [-3.02, -2.3, 8.69], [-11.16, 0.23, 10.35], [-7.21, 0.56, 10.67], [-7.35, 4.99, 11.11], [-6.14, -3.67, 11.27], [-3.65, -2.06, 11.31], [-10.42, 2.4, 11.69], [-6.39, 2.73, 12.01], [-8.16, 5.2, 13.6], [-5.44, -4.96, 13.9], [-5.57, -0.51, 14.27], [-9.7, 1.2, 14.4], [-7.2, 2.92, 14.53], [-7.33, 7.36, 14.89], [-4.61, -2.8, 15.19], [-6.39, -0.33, 16.78], [-2.37, -0.02, 17.08], [-9.12, 4.42, 17.45], [-6.63, 6.14, 17.57], [-5.42, -2.62, 17.7], [-6.85, -8.65, 18.07], [-8.16, 2.13, 18.37], [-4.61, -5.87, 19.96], [-7.22, -5.56, 20.26], [-6.05, 9.36, 20.62], [-11.47, 0.6, 20.75], [-8.98, 2.32, 20.88], [-3.77, -3.71, 21.24], [-6.39, -3.4, 21.55], [-1.62, -1.0, 23.12], [-4.17, -0.52, 23.52], [-5.68, -6.64, 23.74], [-8.37, 5.45, 23.85], [-5.96, 7.21, 24.01], [-7.46, 1.34, 24.28], [-10.14, 1.56, 24.76], [-6.34, -6.36, 26.31], [-7.54, 4.24, 26.56], [-2.76, -1.87, 26.97], [-0.6, -0.08, 27.17], [-10.88, 1.8, 27.2], [-5.19, -4.05, 26.98], [-6.83, 6.44, 27.83], [-5.74, 4.86, 53.03], [-4.94, -5.93, 52.86], [-3.84, -2.69, 52.87], [-5.72, -1.7, 51.24], [-7.08, 7.46, 51.23], [-7.73, 5.5, 49.6], [-6.4, -3.65, 49.6], [-3.08, -0.38, 48.02], [-4.4, -4.31, 48.02], [-5.06, -6.27, 46.4], [-3.74, -2.35, 46.4], [-8.4, 3.54, 44.81], [-7.08, 7.47, 44.81], [-7.74, 5.51, 43.19], [-6.39, -3.66, 43.19], [-5.75, 4.85, 41.6], [-4.4, -4.31, 41.6], [-5.06, -6.27, 39.97], [-3.74, -2.35, 39.97], [-5.73, -1.69, 38.39], [-7.08, 7.47, 38.39], [-7.74, 5.51, 36.76], [-6.39, -3.66, 36.76], [-5.75, 4.85, 35.17], [-4.4, -4.31, 35.17], [-5.05, -6.25, 33.53], [-3.78, -2.35, 33.54], [-8.3, 3.42, 32.08], [-7.19, -5.98, 31.98], [-7.38, 5.58, 30.21], [-6.78, -3.69, 30.57], [-4.47, -4.41, 29.68], [-3.08, -0.38, 53.03], [-7.6, -0.69, 52.86], [-6.51, 2.55, 52.87], [-8.38, 3.54, 51.24], [-4.41, 2.23, 51.23], [-5.06, 0.26, 49.6], [-9.07, 1.58, 49.6], [-5.75, 4.85, 48.02], [-7.06, 0.92, 48.02], [-7.72, -1.04, 46.4], [-6.41, 2.89, 46.4], [-5.73, -1.69, 44.81], [-4.42, 2.23, 44.81], [-5.07, 0.27, 43.19], [-9.05, 1.58, 43.19], [-3.08, -0.38, 41.6], [-7.06, 0.92, 41.6], [-7.72, -1.04, 39.97], [-6.41, 2.89, 39.97], [-8.4, 3.54, 38.39], [-4.42, 2.23, 38.39], [-5.07, 0.27, 36.76], [-9.05, 1.58, 36.76], [-3.08, -0.38, 35.17], [-7.06, 0.92, 35.17], [-7.8, -1.0, 33.58], [-6.28, 2.85, 33.56], [-5.79, -1.55, 32.02], [-9.76, -0.25, 31.93], [-4.9, 0.06, 30.22], [-9.35, 1.84, 30.37], [-7.25, 0.74, 29.5], [-11.04, 2.24, 53.03], [-2.31, 1.93, 52.86], [-9.14, -5.31, 52.87], [-11.01, -4.31, 51.24], [-7.04, -5.63, 51.23], [-7.69, -7.59, 49.6], [-3.77, 4.2, 49.6], [-8.38, -3.0, 48.02], [-9.69, -6.93, 48.02], [-2.43, 1.58, 46.4], [-9.04, -4.97, 46.4], [-8.36, -9.55, 44.81], [-7.05, -5.62, 44.81], [-7.7, -7.58, 43.19], [-3.76, 4.2, 43.19], [-11.04, 2.23, 41.6], [-9.69, -6.93, 41.6], [-2.43, 1.58, 39.97], [-9.04, -4.97, 39.97], [-11.02, -4.31, 38.39], [-7.05, -5.62, 38.39], [-7.7, -7.58, 36.76], [-3.76, 4.2, 36.76], [-11.04, 2.23, 35.17], [-9.69, -6.93, 35.17], [-2.42, 1.56, 33.55], [-9.01, -5.0, 33.6], [-8.34, -9.55, 31.94], [-4.36, 2.11, 31.83], [-7.52, -7.78, 30.19], [-4.02, 4.22, 30.35], [-1.87, 3.38, 29.2], [-8.37, -3.0, 53.03], [-4.97, 7.16, 52.86], [-11.8, -0.07, 52.87], [-8.35, -9.55, 51.24], [-9.7, -0.39, 51.23], [-10.36, -2.36, 49.6], [-1.11, -1.03, 49.6], [-11.04, 2.23, 48.02], [-12.36, -1.69, 48.02], [-5.09, 6.82, 46.4], [-11.7, 0.27, 46.4], [-11.02, -4.31, 44.81], [-9.71, -0.38, 44.81], [-10.37, -2.35, 43.19], [-1.1, -1.04, 43.19], [-8.38, -3.0, 41.6], [-12.36, -1.69, 41.6], [-5.09, 6.82, 39.97], [-11.7, 0.27, 39.97], [-8.36, -9.55, 38.39], [-9.71, -0.38, 38.39], [-10.37, -2.35, 36.76], [-1.1, -1.04, 36.76], [-8.38, -3.0, 35.17], [-12.36, -1.69, 35.17], [-5.1, 6.82, 33.56], [-11.73, 0.28, 33.59], [-3.1, 6.0, 31.99], [-7.07, 7.58, 31.97], [-10.04, -2.46, 30.51], [-1.28, -0.94, 30.27], [-4.46, 8.35, 29.66]], "relaxed_positions_A": [[-8.05, -5.01, 8.16], [-10.44, -4.46, 7.45], [-3.81, 0.03, 7.88], [-0.94, 1.81, 8.2], [-5.25, 3.42, 8.01], [-5.69, 7.82, 8.54], [-9.64, -2.3, 8.69], [-4.53, 0.23, 10.35], [-0.58, 0.56, 10.67], [-8.65, -5.49, 11.11], [-4.85, 6.8, 11.27], [-10.28, -2.06, 11.31], [-3.79, 2.4, 11.69], [-7.68, -7.74, 12.01], [-9.46, -5.27, 13.6], [-4.15, 5.51, 13.9], [-12.2, -0.51, 14.27], [-3.07, 1.2, 14.4], [-8.5, -7.56, 14.53], [-8.62, -3.11, 14.89], [-11.23, -2.8, 15.19], [-13.01, -0.33, 16.78], [-9.0, -0.02, 17.08], [-2.5, 4.42, 17.45], [-7.92, -4.34, 17.57], [-4.13, 7.85, 17.7], [-5.55, 1.82, 18.07], [-1.54, 2.13, 18.37], [-3.31, 4.6, 19.96], [-5.92, 4.91, 20.26], [-7.35, -1.11, 20.62], [-4.85, 0.6, 20.75], [-2.35, 2.32, 20.88], [-10.4, -3.71, 21.24], [-5.09, 7.07, 21.55], [-8.22, -0.91, 23.08], [-10.8, -0.64, 23.44], [-4.25, 3.91, 23.81], [-9.74, -4.78, 23.88], [-7.23, -3.13, 24.03], [-0.62, 1.04, 24.57], [-3.22, 1.68, 24.78], [-4.9, 4.19, 26.41], [-8.79, -5.58, 26.91], [-8.76, -1.33, 27.8], [-6.62, 0.1, 26.64], [-3.8, 1.99, 27.3], [-4.29, 6.59, 27.33], [-7.49, -3.57, 28.16], [-6.76, 5.46, 8.16], [-3.81, -4.46, 7.45], [-10.44, 0.03, 7.88], [-7.57, 1.81, 8.2], [-6.55, -7.05, 8.01], [-6.99, -2.65, 8.54], [-3.02, -2.3, 8.69], [-11.16, 0.23, 10.35], [-7.21, 0.56, 10.67], [-7.35, 4.99, 11.11], [-6.14, -3.67, 11.27], [-3.65, -2.06, 11.31], [-10.42, 2.4, 11.69], [-6.39, 2.73, 12.01], [-8.16, 5.2, 13.6], [-5.44, -4.96, 13.9], [-5.57, -0.51, 14.27], [-9.7, 1.2, 14.4], [-7.2, 2.92, 14.53], [-7.33, 7.36, 14.89], [-4.61, -2.8, 15.19], [-6.39, -0.33, 16.78], [-2.37, -0.02, 17.08], [-9.12, 4.42, 17.45], [-6.63, 6.14, 17.57], [-5.42, -2.62, 17.7], [-6.85, -8.65, 18.07], [-8.16, 2.13, 18.37], [-4.61, -5.87, 19.96], [-7.22, -5.56, 20.26], [-6.05, 9.36, 20.62], [-11.47, 0.6, 20.75], [-8.98, 2.32, 20.88], [-3.77, -3.71, 21.24], [-6.39, -3.4, 21.55], [-1.6, -0.99, 23.13], [-4.16, -0.5, 23.49], [-5.67, -6.64, 23.73], [-8.38, 5.44, 23.88], [-5.97, 7.21, 24.01], [-7.43, 1.34, 24.27], [-10.11, 1.57, 24.75], [-6.32, -6.38, 26.32], [-7.55, 4.24, 26.55], [-2.77, -1.85, 26.96], [-0.57, -0.09, 27.18], [-10.85, 1.79, 27.2], [-5.19, -4.06, 26.99], [-6.85, 6.47, 27.83], [-5.75, 4.85, 53.05], [-4.94, -5.93, 52.87], [-3.85, -2.69, 52.88], [-5.72, -1.7, 51.26], [-7.08, 7.46, 51.25], [-7.73, 5.49, 49.62], [-6.41, -3.66, 49.62], [-3.09, -0.39, 48.04], [-4.4, -4.32, 48.04], [-5.06, -6.28, 46.41], [-3.75, -2.35, 46.41], [-8.4, 3.54, 44.82], [-7.09, 7.46, 44.82], [-7.74, 5.5, 43.2], [-6.39, -3.66, 43.2], [-5.75, 4.85, 41.61], [-4.4, -4.32, 41.61], [-5.06, -6.28, 39.99], [-3.75, -2.35, 39.99], [-5.74, -1.7, 38.4], [-7.09, 7.46, 38.4], [-7.74, 5.5, 36.78], [-6.39, -3.66, 36.78], [-5.75, 4.85, 35.19], [-4.4, -4.32, 35.19], [-5.06, -6.25, 33.54], [-3.79, -2.36, 33.54], [-8.31, 3.42, 32.13], [-7.2, -5.98, 32.0], [-7.39, 5.57, 30.19], [-6.8, -3.71, 30.55], [-4.49, -4.45, 29.7], [-3.08, -0.38, 53.05], [-7.6, -0.7, 52.87], [-6.51, 2.54, 52.88], [-8.39, 3.53, 51.26], [-4.42, 2.22, 51.25], [-5.07, 0.26, 49.62], [-9.07, 1.58, 49.62], [-5.75, 4.85, 48.04], [-7.07, 0.92, 48.04], [-7.73, -1.04, 46.41], [-6.41, 2.88, 46.41], [-5.74, -1.7, 44.82], [-4.42, 2.23, 44.82], [-5.08, 0.27, 43.2], [-9.06, 1.58, 43.2], [-3.09, -0.39, 41.61], [-7.07, 0.92, 41.61], [-7.73, -1.04, 39.99], [-6.41, 2.88, 39.99], [-8.4, 3.54, 38.4], [-4.42, 2.23, 38.4], [-5.08, 0.27, 36.78], [-9.06, 1.58, 36.78], [-3.09, -0.39, 35.19], [-7.07, 0.92, 35.19], [-7.8, -1.01, 33.59], [-6.27, 2.84, 33.58], [-5.8, -1.57, 32.03], [-9.76, -0.26, 31.95], [-4.89, 0.04, 30.23], [-9.34, 1.83, 30.4], [-7.24, 0.75, 29.55], [-11.04, 2.23, 53.05], [-2.31, 1.92, 52.87], [-9.14, -5.31, 52.88], [-11.02, -4.32, 51.26], [-7.04, -5.63, 51.25], [-7.7, -7.6, 49.62], [-3.78, 4.2, 49.62], [-8.38, -3.01, 48.04], [-9.7, -6.93, 48.04], [-2.43, 1.58, 46.41], [-9.04, -4.97, 46.41], [-8.37, -9.55, 44.82], [-7.05, -5.62, 44.82], [-7.71, -7.59, 43.2], [-3.76, 4.19, 43.2], [-11.05, 2.23, 41.61], [-9.7, -6.93, 41.61], [-2.43, 1.58, 39.99], [-9.04, -4.97, 39.99], [-11.03, -4.32, 38.4], [-7.05, -5.62, 38.4], [-7.71, -7.59, 36.78], [-3.76, 4.19, 36.78], [-11.05, 2.23, 35.19], [-9.7, -6.93, 35.19], [-2.42, 1.56, 33.56], [-9.02, -5.0, 33.61], [-8.34, -9.54, 31.94], [-4.36, 2.09, 31.84], [-7.51, -7.78, 30.18], [-4.04, 4.2, 30.34], [-1.88, 3.36, 29.23], [-8.38, -3.0, 53.05], [-4.98, 7.16, 52.87], [-11.81, -0.08, 52.88], [-8.35, -9.55, 51.26], [-9.71, -0.4, 51.25], [-10.36, -2.36, 49.62], [-1.11, -1.04, 49.62], [-11.05, 2.23, 48.04], [-12.36, -1.7, 48.04], [-5.1, 6.81, 46.41], [-11.7, 0.27, 46.41], [-11.03, -4.32, 44.82], [-9.72, -0.39, 44.82], [-10.37, -2.35, 43.2], [-1.1, -1.04, 43.2], [-8.38, -3.01, 41.61], [-12.36, -1.7, 41.61], [-5.1, 6.81, 39.99], [-11.7, 0.27, 39.99], [-8.37, -9.55, 38.4], [-9.72, -0.39, 38.4], [-10.37, -2.35, 36.78], [-1.1, -1.04, 36.78], [-8.38, -3.01, 35.19], [-12.36, -1.7, 35.19], [-5.11, 6.82, 33.56], [-11.73, 0.27, 33.59], [-3.12, 5.98, 32.01], [-7.08, 7.56, 31.98], [-10.04, -2.48, 30.53], [-1.28, -0.93, 30.28], [-4.45, 8.37, 29.71]], "largest_force_eV_per_A": 0.038}, "notes_on_the_results": {"warnings": ["The slab of CdSe carries a field, by which its levels are put 0.12 eV higher at the interface than in its middle. The values are less sure for that.", "CdSe's bare levels, and so the dipole, are those of its partly filled plane, and may be far from a real surface's. So may the line-up, where the crystals hardly bond.", "Alone, the slab of CdSe has rearranged, moving an atom of Cd by 1.4 Å. Its bare levels are that slab's, and the work is measured against it."]}, "run_times": ["structure search with the learned potential PET-MAD and D3 (226 atoms): 601 s on 16 vCPUs (AMD EPYC).", "r²SCAN+rVV10 potentials and edges of a bulk crystal in our DFT code, 2 runs (2 to 7 atoms): 6 to 7 s each on 16 vCPUs (Intel Xeon).", "HSE06 band edges of a bulk crystal in our DFT code, 2 runs (2 to 7 atoms): 8 to 11 s each on 16 vCPUs (AMD EPYC, Intel Xeon).", "r²SCAN+rVV10 relaxation of a slab in our DFT code, 4 runs (98 to 226 atoms): 130 to 861 s each on 16 vCPUs (AMD EPYC).", "r²SCAN+rVV10 single point of a slab in our DFT code, 4 runs (98 to 226 atoms): 87 to 590 s each on 16 vCPUs (AMD EPYC, Intel Xeon).", "r²SCAN+rVV10 relaxation of a slab in our DFT code (226 atoms): 703 s on 60 vCPUs (AMD EPYC).", "r²SCAN+rVV10 single point of a slab in our DFT code (226 atoms): 288 s on 60 vCPUs (Intel Xeon).", "r²SCAN+rVV10 relaxation of a slab in our DFT code, with no result as it stopped with an error, 2 runs: 876 to 1,117 s each on 16 vCPUs (AMD EPYC, Intel Xeon).", "r²SCAN+rVV10 single point of a slab in our DFT code, with no result as it stopped with an error, 2 runs: 270 to 293 s each on 16 vCPUs (AMD EPYC)."]}